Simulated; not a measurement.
{"formula": "Ag2MgF8", "space_group": "P2_1/c", "property": "lattice thermal conductivity", "of": {"temperature_K": 300}, "method": {"name": "the phonons' Boltzmann equation with three-phonon, four-phonon and isotope scattering, and wave-like tunnelling between branches, on forces from r²SCAN", "program": "The DFT code, phono3py 4.13 and FourPhonon 1.3, with our own scripts for the force constants", "known_error": "In our test of r²SCAN near 300 K on 44 crystals that are bonded in three dimensions, it lay typically 13% above single crystals' measured values and 50% above polycrystals', and one in ten was off by a factor of 2."}, "notes": ["The crystal is taken as perfectly ordered, and any mixing of its elements on one kind of site, as in a solid solution, would usually lower the conductivity, and greatly if their masses differ widely.", "The conductivity is a mean over directions, for the perfect lattice as it is at 0 K, whether or not that survives to this temperature.", "The force constants were fitted to the forces in 70 randomly displaced supercells, with Born charges found by perturbation theory with r²SCAN.", "The strongest bonds set the cubic forces' share, which says little of a loosely held atom.", "The carriers' medians are weighted by the heat that each mode carries, and that of the free path needn't be the product of the other two. These medians follow whichever modes still carry the heat, so more scattering can raise them.", "The carriers' speed along a direction is only its part that way, and the figures that name no direction are of the mean.", "Branches are counted from the lowest at each wavevector.", "The phonons' mesh has 405 wavevectors, and a listed mode's share of the heat is that of all its equivalent wavevectors together. The modes nearest Γ also stand for the longer waves that the mesh misses, so their shares, and those of the lowest frequencies, depend on the mesh. The four-phonon rates are sampled at random, so the lifetime and share of a mode that is scattered mostly that way can be far off.", "Tunnelling between branches is in the conductivity, and is left out of the shares of the heat and of the medians.", "An element's sites are numbered in the order in which the structure lists them.", "Wavevectors q are in the reciprocal axes of the conventional cell.", "The remaining notes are on the crystal's structure and ground state.", "In our tests on oxides and fluorides of Cu or Ag that is beyond divalent, the gap in r²SCAN was typically 45 to 65% narrower than HSE06's, which may itself be too wide."], "structure": {"cell": {"a": 5.47, "b": 5.186, "c": 10.903, "beta": 108.99}, "sites": [["Ag", "4e", 0.3609, 0.2227, 0.3263], ["Mg", "2a", 0, 0, 0], ["F", "4e", 0.0601, 0.1381, 0.1795], ["F", "4e", 0.1585, 0.2013, 0.4425], ["F", "4e", 0.3334, 0.6908, 0.5306], ["F", "4e", 0.4389, 0.7305, 0.2871]], "relaxed_in": "r²SCAN", "starting_structure": "a guess, made by putting other elements into another crystal's structure, and relaxing or resizing it with learned potentials"}, "values": {"conductivity_W_per_m_K": 2.1, "conductivity_by_axis_W_per_m_K": {"a": 2.7, "b": 1.1, "c": 2.2}, "principal_conductivities_W_per_m_K": [1.1, 2.2, 2.9], "isotopically_pure_conductivity_W_per_m_K": 2.1, "conductivity_in_100_nm_grains_W_per_m_K": 1.7, "conductivity_by_axis_within_one_100_nm_grain_W_per_m_K": {"a": 2.2, "b": 0.97, "c": 1.8}, "frequency_below_which_heat_is_carried_in_100_nm_grains_cm-1": {"50%": 52, "90%": 195}, "percent_of_heat_by_the_lowest_three_branches_in_100_nm_grains": 56, "lattice_thermal_diffusivity_mm2_per_s": 0.8, "isochoric_heat_capacity_MJ_per_m3_K": 2.59, "heat_carriers": {"median_free_path_nm": 12, "median_speed_km_per_s": 1.9, "median_lifetime_ps": 6.2, "percent_of_heat_capacity_that_carries_half_the_heat": 1.2}, "heat_carriers_along_the_best_direction": {"median_speed_km_per_s": 1.5, "median_lifetime_ps": 5.5, "percent_of_heat_capacity_that_carries_half_the_heat": 0.99}, "heat_carriers_along_the_worst_direction": {"median_speed_km_per_s": 1.2, "median_lifetime_ps": 5.5, "percent_of_heat_capacity_that_carries_half_the_heat": 0.78}, "frequency_below_which_heat_is_carried_cm-1": {"50%": 44, "90%": 157}, "percent_of_heat_by_frequency_cm-1": {"0 to 25": 24, "25 to 50": 33, "50 to 75": 20, "75 to 100": 7, "100 to 125": 4, "125 to 150": 2, "150 to 175": 1, "175 to 200": 1, "200 to 225": 1, "225 to 250": 1, "over 250": 5}, "percent_of_heat_by_branch": {"1": 20, "2": 26, "3": 18, "4": 7, "5": 3, "6": 2, "7 to 66": 24}, "modes_that_carry_the_most_heat": [{"branch": 2, "at": "q = (1/9, 0, 0)", "equivalent_wavevectors": 2, "frequency_cm-1": 21, "speed_km_per_s": 3.1, "lifetime_ps": 48, "percent_of_heat": 3.4}, {"branch": 2, "at": "q = (0, 0, 1/5)", "equivalent_wavevectors": 2, "frequency_cm-1": 18, "speed_km_per_s": 3.2, "lifetime_ps": 48, "percent_of_heat": 3.2}, {"branch": 2, "at": "q = (1/9, 1/9, 0)", "equivalent_wavevectors": 4, "frequency_cm-1": 24, "speed_km_per_s": 2.8, "lifetime_ps": 20, "percent_of_heat": 2.0}, {"branch": 3, "at": "q = (1/9, 1/9, 0)", "equivalent_wavevectors": 4, "frequency_cm-1": 33, "speed_km_per_s": 3.5, "lifetime_ps": 13, "percent_of_heat": 1.9}, {"branch": 3, "at": "q = (1/9, 0, 0)", "equivalent_wavevectors": 2, "frequency_cm-1": 29, "speed_km_per_s": 3.8, "lifetime_ps": 16, "percent_of_heat": 1.8}, {"branch": 2, "at": "q = (0, 1/9, 0)", "equivalent_wavevectors": 2, "frequency_cm-1": 15, "speed_km_per_s": 2.0, "lifetime_ps": 47, "percent_of_heat": 1.5}, {"branch": 1, "at": "q = (0, 0, 1/5)", "equivalent_wavevectors": 2, "frequency_cm-1": 13, "speed_km_per_s": 2.0, "lifetime_ps": 54, "percent_of_heat": 1.5}, {"branch": 3, "at": "q = (0, 0, 1/5)", "equivalent_wavevectors": 2, "frequency_cm-1": 27, "speed_km_per_s": 4.0, "lifetime_ps": 14, "percent_of_heat": 1.4}], "heat_capacity_weighted_anharmonic_linewidth_percent_of_frequency": 3.3, "cubic_forces_at_classical_thermal_displacements_percent_of_harmonic": 19, "four_phonon_percent_of_heat_carrying_phonons_scattering": 16, "tunnelling_percent_of_conductivity": 16}, "ground_state": {"method": "r²SCAN", "program": "dft", "energy_above_hull_meV_per_atom": 0, "magnetic_order": "none"}, "notes_on_the_results": {"notes": ["The direction of the lowest principal value lies along b.", "The conductivity would be 17% higher without four-phonon scattering, and 1% lower in the relaxation-time approximation.", "Our own correction for the longest sound waves, which phono3py's mesh samples poorly, gives 10% of the conductivity.", "The grains' walls are taken to scatter every phonon. The conductivity in grains includes 0.34 W/(m K) of tunnelling, which was calculated again with the walls' scattering added to the modes' widths. The values by axis within one grain include tunnelling.", "Tunnelling isn't calculated again for the mean values without four-phonon scattering and with one isotope of each element, but is held at 0.33 W/(m K).", "By the fitted force constants, the lowest optical mode at Γ is 40 cm⁻¹, with 58% of its kinetic energy on Ag and 42% on F (23% on F4 and 11% on F1); and the lowest mode of the waves that double the cell, at q = (0, 0, 1/2), is 31 cm⁻¹, moving the atoms mostly along b, with 55% of its kinetic energy on Ag and 41% on F (13% on F4 and 10% on F3). Under 40 cm⁻¹ the fit can be off by tens of cm⁻¹, and can hide a weak instability. A mode can be low because its atoms are heavy, so these shares needn't show which atom is held most loosely.", "A separate calculation of its harmonic spectrum, by frozen waves, found no imaginary mode at its own wavevectors."]}, "run_times": {"this_property": ["Drawing of randomly displaced supercells: 2 s on 4 vCPUs (AMD EPYC).", "r²SCAN single point, 74 runs: from 10 s (66 atoms, 8 k-points) to 43 s (110 atoms, 12 k-points) on 16 vCPUs (AMD EPYC), summing to 28 min.", "r²SCAN DFPT permittivity and Born charges with their ground state (22 atoms, 48 k-points, further k-points of its own for the field's response): 38 s on 16 vCPUs (AMD EPYC).", "phono3py and FourPhonon, phonon Boltzmann transport with three-phonon scattering and randomly sampled four-phonon processes, after a fit of force constants to given forces (22 atoms, 405 three-phonon q-points): 8.5 min on 16 vCPUs (AMD EPYC).", "Together these used 9.9 vCPU-hours."]}}